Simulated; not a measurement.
{"formula": "Fr3TiTe3", "space_group": "C2/m", "property": "a calculation that gave no result", "of": {"calculation": "magnetocrystalline anisotropy", "settings": {"functional": "r2SCAN", "self-consistent": false}}, "method": {"name": "magnetocrystalline anisotropy, for the crystal as relaxed in r²SCAN+rVV10", "program": "dft"}, "notes": ["The remaining notes are on the crystal's structure and ground state.", "Nearly all the compounds of Fr from which the hull is built are copies of like elements' compounds, so a missing competing phase is likelier than usual.", "Without a U, the gap in r²SCAN+rVV10 of a compound with moments on an open d shell can be several times too narrow.", "r²SCAN+rVV10 can choose the wrong magnetic order, or give one to a crystal that really has none."], "structure": {"cell": {"a": 9.83, "b": 14.213, "c": 9.767, "beta": 107.99}, "sites": [["Fr", "4g", 0, 0.1596, 0], ["Fr", "4h", 0, 0.3018, 0.5], ["Fr", "4i", 0.3875, 0, 0.134], ["Ti", "4i", 0.1337, 0, 0.6378], ["Te", "4i", 0.1424, 0, 0.3651], ["Te", "8j", 0.2307, 0.3499, 0.2234]], "relaxed_in": "r²SCAN+rVV10", "starting_structure": "a guess, made by putting other elements into another crystal's structure, with its cell estimated from like compounds, by learned potentials and a fit to DFT's volumes"}, "ground_state": {"method": "r²SCAN+rVV10", "program": "dft", "energy_above_hull_meV_per_atom": 0, "magnetic_order": "antiferromagnetic"}, "notes_on_the_results": {"notes": ["The anisotropy is not settled, since second variation couldn't be solved, and self-consistent runs alone aren't made for an order of so low a symmetry. The finest k-mesh has 24 points, with a smearing of 0.05 eV."]}, "run_times": {"this_calculation": ["r²SCAN single point with force-theorem magnetic anisotropy, stopped by an error (14 atoms, 24 k-points, spin-polarised): 6.1 min on 16 vCPUs (Intel Xeon).", "r²SCAN single point (14 atoms, 24 k-points, spin-polarised): 6.9 min on 4 vCPUs (Intel Xeon).", "pymatgen, Ewald sums of magnetic dipoles: 1 s on 4 vCPUs (Intel Xeon).", "Together these used 2.1 vCPU-hours."]}}